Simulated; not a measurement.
{"step": "AlH(CH2CHCH2)* → AlH* + CH2CHCH2*", "face": "RhAl(110)", "method": "r²SCAN+rVV10 single points in two plane-wave PAW programs, our DFT code and VASP 6.6.1 (at 600 eV, mostly on its GW or hard potentials, with real-space projectors and from a rough start in RPBE), on a saddle and the minima on its two sides, as rev-vdW-DF2 made them from a learned potential's path. They share the slab of 64 atoms, the k-mesh and the smearing. Both values are without spin, so that they can be compared. rev-vdW-DF2 found no moment at the saddle, though r²SCAN may have a lower, magnetic state. The minima needn't be the lowest states of the reactants and products, and a star marks what is adsorbed. This tests the programs, and says nothing of the functional's own error.", "bonded": {"before": "Al to 1 Al and 2 Rh; C to 1 Rh; H to 1 Rh", "top": "Al to 2 Al and 2 Rh; C to 1 Al; C to 1 Rh (×2); H to 1 Rh", "after": "Al to 2 Al and 2 Rh; C to 1 Rh (×3); H to 1 Rh"}, "top_above_the_minimum_before_it_eV": {"our DFT code": 0.784, "VASP": 0.777, "difference": "0.007 eV, 0.9% of their mean size"}, "top_above_the_minimum_after_it_eV": {"our DFT code": 0.44, "VASP": 0.434, "difference": "0.006 eV, 1.4% of their mean size"}, "run_times": ["r²SCAN+rVV10 single point on a slab in our DFT code, with a search for lower electronic states, 3 runs (74 atoms): 91 to 229 s each on 16 vCPUs (AMD EPYC, Intel Xeon)."]}